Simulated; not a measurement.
{"series": "Reactions with SiH2Cl2 in the gas: oxidative addition, by its Si–Cl", "what_changes": "the precursor, which may be a fragment of one or the product of its earlier exchanges, and may never have been made", "about": "These values are gathered from the members' own records, and the series may have further members that aren't given here. A pair of members is compared in the methods that have both. The methods disagree on it if two put it in opposite orders, each by more than any stated margin, and it's otherwise too close to tell if one is within that margin. Signs are counted likewise. A percentage is null where the mean size is within the margin. Agreement between methods doesn't show that they're right.", "quantities": [{"quantity": "the reaction's enthalpy at 298 K, in kJ/mol", "methods_and_checks": ["Single points in def2-TZVPD in PySCF, on ωB97X-D3(BJ) structures (or in a few cases ωB97X-V's) that the learned potential OrbMol-v2 proposed, with harmonic thermal terms. Each is one reaction of free molecules in the gas, which was listed by rule, and the pair may react faster in another way. Against measurements on small molecules, ωB97M-V missed three of our five marks. Its reaction enthalpies are off by 7 kJ/mol on average (8%) in 27 cases with no transition metal, which passed, and by 20 (24%) in 14 with one, which missed. Its 16 rates of abstraction are off threefold on average, which passed. Its 12 other rates are off twentyfold, and their changes between like cases by 106%, which missed. The worst are its only two of transition metals: Ti(NMe2)4 with NH3 is ten million times too slow, for no known reason, and Fe(CO)4 with H2, which changes spin, 20,000 times too fast. Its 20 activation energies are off by 7 kJ/mol (42%), which missed. In that order CCSD(T), which lacks that Ti case, is off by 6%, 16%, elevenfold, eightfold and 21%. Four more cases have no calculated rate. Nearly all the rates are of silanes and germanes, and none is of Mo, W, Ru, Rh or Ir, nor of an exchange between centres, a silylation, an addition to an oxo or a transfer of O."], "members": [{"member": "Co(CH2CHCH2)(CO)2 + SiH2Cl2 → Co(CH2CHCH2)(SiH2Cl)Cl(CO)2", "note": "Its own record has doubts.", "ωB97M-V": 5.0, "PW6B95-D3(BJ)": 14.2, "PBE0-D3(BJ)": 10.3, "r²SCAN-D4": -0.1}, {"member": "Co(CO)2(NO) + SiH2Cl2 → Co(SiH2Cl)Cl(CO)2(NO)", "note": "Its own record has doubts.", "ωB97M-V": 30.0, "PW6B95-D3(BJ)": 32.6, "PBE0-D3(BJ)": 26.3, "r²SCAN-D4": -4.3}, {"member": "Co(CO)3 + SiH2Cl2 → Co(SiH2Cl)Cl(CO)3", "note": "Its own record has doubts.", "ωB97M-V": -37.7, "PW6B95-D3(BJ)": -31.8, "PBE0-D3(BJ)": -34.2, "r²SCAN-D4": -44.4}, {"member": "CoCp(CO) + SiH2Cl2 → Co(SiH2Cl)CpCl(CO) (Cp is cyclopentadienyl, C5H5) (CoCp(CO) as a triplet)", "note": "Its own record has doubts.", "ωB97M-V": -35.0, "PW6B95-D3(BJ)": -32.9, "PBE0-D3(BJ)": -34.6, "r²SCAN-D4": -80.5}, {"member": "CoH(PF3)3 + SiH2Cl2 → CoH(SiH2Cl)Cl(PF3)3", "note": "Its own record has doubts.", "ωB97M-V": -51.9, "PW6B95-D3(BJ)": -50.7, "PBE0-D3(BJ)": -53.8, "r²SCAN-D4": -60.6}, {"member": "CuCp + SiH2Cl2 → Cu(SiH2Cl)CpCl (Cp is cyclopentadienyl, C5H5)", "note": "Its own record has doubts.", "ωB97M-V": -29.9, "PW6B95-D3(BJ)": -47.6, "PBE0-D3(BJ)": -56.6, "r²SCAN-D4": -103.0}, {"member": "Ir(C2H4)(acac) + SiH2Cl2 → Ir(SiH2Cl)(C2H4)(acac)Cl (acac is acetylacetonate, C5H7O2)", "note": "Its own record has doubts.", "ωB97M-V": -189.8, "PW6B95-D3(BJ)": -188.8, "PBE0-D3(BJ)": -195.9, "r²SCAN-D4": -200.6}, {"member": "Ir(C2H4)Cp + SiH2Cl2 → Ir(SiH2Cl)(C2H4)CpCl (Cp is cyclopentadienyl, C5H5)", "note": "Its own record has doubts.", "ωB97M-V": -179.0, "PW6B95-D3(BJ)": -171.8, "PBE0-D3(BJ)": -180.2, "r²SCAN-D4": -176.1}, {"member": "Ir(CH2CHCH2)(CO)2 + SiH2Cl2 → Ir(CH2CHCH2)(SiH2Cl)Cl(CO)2", "note": "Its own record has doubts.", "ωB97M-V": -44.4, "PW6B95-D3(BJ)": -29.1, "PBE0-D3(BJ)": -38.7, "r²SCAN-D4": -31.9}, {"member": "Ir(CH2CHCH2)(CO)3 + SiH2Cl2 → Ir(CH2CHCH2)(SiH2Cl)Cl(CO)3", "note": "Its own record has doubts.", "ωB97M-V": 10.0, "PW6B95-D3(BJ)": 21.6, "PBE0-D3(BJ)": 20.9, "r²SCAN-D4": 27.6}, {"member": "Ir(EtCp) + SiH2Cl2 → Ir(SiH2Cl)(EtCp)Cl (EtCp is ethylcyclopentadienyl, C7H9) (Ir(EtCp) as a triplet)", "note": "Its own record has doubts.", "ωB97M-V": -316.7, "PW6B95-D3(BJ)": -325.0, "PBE0-D3(BJ)": -328.9, "r²SCAN-D4": -328.5}, {"member": "Ir(EtCp)(CO) + SiH2Cl2 → Ir(SiH2Cl)(EtCp)Cl(CO) (EtCp is ethylcyclopentadienyl, C7H9) (Ir(EtCp)(CO) as a triplet)", "note": "Its own record has doubts.", "ωB97M-V": -227.5, "PW6B95-D3(BJ)": -223.7, "PBE0-D3(BJ)": -227.0, "r²SCAN-D4": -214.2}, {"member": "Ir(Me-amd)(CO) + SiH2Cl2 → Ir(Me-amd)(SiH2Cl)Cl(CO) (Me-amd is N,N'-dimethylacetamidinate, C4H9N2)", "note": "Its own record has doubts.", "ωB97M-V": -206.9, "PW6B95-D3(BJ)": -202.3, "PBE0-D3(BJ)": -214.2, "r²SCAN-D4": -217.2}, {"member": "Ir(Me-amd)(CO)2 + SiH2Cl2 → Ir(Me-amd)(SiH2Cl)Cl(CO)2 (Me-amd is N,N'-dimethylacetamidinate, C4H9N2)", "note": "Its own record has doubts.", "ωB97M-V": -48.6, "PW6B95-D3(BJ)": -33.8, "PBE0-D3(BJ)": -44.3, "r²SCAN-D4": -42.3}, {"member": "Ir(MeCp) + SiH2Cl2 → Ir(SiH2Cl)(MeCp)Cl (MeCp is methylcyclopentadienyl, C6H7) (Ir(MeCp) as a triplet)", "note": "Its own record has doubts.", "ωB97M-V": -314.3, "PW6B95-D3(BJ)": -322.1, "PBE0-D3(BJ)": -326.9, "r²SCAN-D4": -326.7}, {"member": "Ir(acac) + SiH2Cl2 → Ir(SiH2Cl)(acac)Cl (acac is acetylacetonate, C5H7O2)", "note": "Its own record has doubts.", "ωB97M-V": -255.8, "PW6B95-D3(BJ)": -254.8, "PBE0-D3(BJ)": -260.6, "r²SCAN-D4": -265.9}, {"member": "Ir(acac)(CO) + SiH2Cl2 → Ir(SiH2Cl)(acac)Cl(CO) (acac is acetylacetonate, C5H7O2)", "note": "Its own record has doubts.", "ωB97M-V": -193.4, "PW6B95-D3(BJ)": -188.6, "PBE0-D3(BJ)": -198.2, "r²SCAN-D4": -199.9}, {"member": "Ir(acac)(CO)2 + SiH2Cl2 → Ir(SiH2Cl)(acac)Cl(CO)2 (acac is acetylacetonate, C5H7O2)", "note": "Its own record has doubts.", "ωB97M-V": -6.4, "PW6B95-D3(BJ)": 6.7, "PBE0-D3(BJ)": -3.4, "r²SCAN-D4": -5.9}, {"member": "Ir(acac)(cod) + SiH2Cl2 → Ir(SiH2Cl)(acac)(cod)Cl (acac is acetylacetonate, C5H7O2) (cod is 1,5-cyclooctadiene, C8H12)", "note": "Its own record has doubts.", "ωB97M-V": -26.3, "PW6B95-D3(BJ)": -22.0, "PBE0-D3(BJ)": -21.8, "r²SCAN-D4": -24.0}, {"member": "Ir(hfac)(CO) + SiH2Cl2 → Ir(SiH2Cl)(hfac)Cl(CO) (hfac is hexafluoroacetylacetonate, C5HO2F6)", "note": "Its own record has doubts.", "ωB97M-V": -184.9, "PW6B95-D3(BJ)": -179.9, "PBE0-D3(BJ)": -189.3, "r²SCAN-D4": -191.5}, {"member": "Ir(hfac)(CO)2 + SiH2Cl2 → Ir(SiH2Cl)(hfac)Cl(CO)2 (hfac is hexafluoroacetylacetonate, C5HO2F6)", "note": "Its own record has doubts.", "ωB97M-V": -6.6, "PW6B95-D3(BJ)": 6.8, "PBE0-D3(BJ)": -3.1, "r²SCAN-D4": -6.2}, {"member": "IrCl(CO)2 + SiH2Cl2 → Ir(SiH2Cl)Cl2(CO)2", "note": "Its own record has doubts.", "ωB97M-V": -82.1, "PW6B95-D3(BJ)": -74.6, "PBE0-D3(BJ)": -80.2, "r²SCAN-D4": -79.3}, {"member": "IrCl(CO)3 + SiH2Cl2 → Ir(SiH2Cl)Cl2(CO)3", "note": "Its own record has doubts.", "ωB97M-V": 10.9, "PW6B95-D3(BJ)": 25.9, "PBE0-D3(BJ)": 17.2, "r²SCAN-D4": 21.2}, {"member": "IrCl3 + SiH2Cl2 → Ir(SiH2Cl)Cl4 (IrCl3 as a triplet) (Ir(SiH2Cl)Cl4 as a triplet)", "note": "Its own record has doubts.", "ωB97M-V": -7.5, "PW6B95-D3(BJ)": -26.6, "PBE0-D3(BJ)": -32.9, "r²SCAN-D4": -46.3}, {"member": "IrCp + SiH2Cl2 → Ir(SiH2Cl)CpCl (Cp is cyclopentadienyl, C5H5) (IrCp as a triplet)", "note": "Its own record has doubts.", "ωB97M-V": -304.6, "PW6B95-D3(BJ)": -313.6, "PBE0-D3(BJ)": -319.0, "r²SCAN-D4": -321.6}, {"member": "IrCp(CO) + SiH2Cl2 → Ir(SiH2Cl)CpCl(CO) (Cp is cyclopentadienyl, C5H5) (IrCp(CO) as a triplet)", "note": "Its own record has doubts.", "ωB97M-V": -217.2, "PW6B95-D3(BJ)": -212.6, "PBE0-D3(BJ)": -218.1, "r²SCAN-D4": -206.5}, {"member": "IrH(CO)3 + SiH2Cl2 → IrH(SiH2Cl)Cl(CO)3", "note": "Its own record has doubts.", "ωB97M-V": -47.9, "PW6B95-D3(BJ)": -29.1, "PBE0-D3(BJ)": -40.4, "r²SCAN-D4": -34.6}, {"member": "IrH(PF3)3 + SiH2Cl2 → IrH(SiH2Cl)Cl(PF3)3", "note": "Its own record has doubts.", "ωB97M-V": -75.9, "PW6B95-D3(BJ)": -61.7, "PBE0-D3(BJ)": -74.7, "r²SCAN-D4": -71.8}, {"member": "Mo(C6H6)(CO)2 + SiH2Cl2 → Mo(SiH2Cl)(C6H6)Cl(CO)2 (C6H6 is benzene, C6H6)", "note": "Its own record has doubts.", "ωB97M-V": -112.3, "PW6B95-D3(BJ)": -105.3, "PBE0-D3(BJ)": -107.4, "r²SCAN-D4": -101.7}, {"member": "Mo(CH2CHCH2)Cp(CO) + SiH2Cl2 → Mo(CH2CHCH2)(SiH2Cl)CpCl(CO) (Cp is cyclopentadienyl, C5H5)", "note": "Its own record has doubts.", "ωB97M-V": -92.9, "PW6B95-D3(BJ)": -100.0, "PBE0-D3(BJ)": -99.9, "r²SCAN-D4": -90.5}, {"member": "Mo(CH2CHCHCH2)2 + SiH2Cl2 → Mo(CH2CHCHCH2)2(SiH2Cl)Cl (Mo(CH2CHCHCH2)2 as a triplet)", "note": "Its own record has doubts.", "ωB97M-V": -124.0, "PW6B95-D3(BJ)": -136.5, "PBE0-D3(BJ)": -126.9, "r²SCAN-D4": -122.6}, {"member": "Mo(CO)5 + SiH2Cl2 → Mo(SiH2Cl)Cl(CO)5", "note": "Its own record has doubts.", "ωB97M-V": -17.4, "PW6B95-D3(BJ)": 0.2, "PBE0-D3(BJ)": -2.0, "r²SCAN-D4": 5.5}, {"member": "MoCp(CO)(NO) + SiH2Cl2 → Mo(SiH2Cl)CpCl(CO)(NO) (Cp is cyclopentadienyl, C5H5)", "note": "Its own record has doubts.", "ωB97M-V": -119.7, "PW6B95-D3(BJ)": -117.9, "PBE0-D3(BJ)": -120.2, "r²SCAN-D4": -113.1}, {"member": "MoCp2 + SiH2Cl2 → Mo(SiH2Cl)Cp2Cl (Cp is cyclopentadienyl, C5H5) (MoCp2 as a triplet)", "note": "Its own record has doubts.", "ωB97M-V": -125.1, "PW6B95-D3(BJ)": -146.1, "PBE0-D3(BJ)": -136.7, "r²SCAN-D4": -132.2}, {"member": "MoHCp(CO)2 + SiH2Cl2 → MoH(SiH2Cl)CpCl(CO)2 (Cp is cyclopentadienyl, C5H5)", "note": "Its own record has doubts.", "ωB97M-V": -109.1, "PW6B95-D3(BJ)": -112.5, "PBE0-D3(BJ)": -114.3, "r²SCAN-D4": -103.3}, {"member": "NbCp(CO)3 + SiH2Cl2 → Nb(SiH2Cl)CpCl(CO)3 (Cp is cyclopentadienyl, C5H5)", "note": "Its own record has doubts.", "ωB97M-V": -117.3, "PW6B95-D3(BJ)": -108.2, "PBE0-D3(BJ)": -99.6, "r²SCAN-D4": -81.4}, {"member": "NbHCp2 + SiH2Cl2 → NbH(SiH2Cl)Cp2Cl (Cp is cyclopentadienyl, C5H5) (NbHCp2 as a triplet)", "note": "Its own record has doubts.", "ωB97M-V": -124.2, "PW6B95-D3(BJ)": -149.2, "PBE0-D3(BJ)": -140.2, "r²SCAN-D4": -131.0}, {"member": "Ni(CO)3 + SiH2Cl2 → Ni(SiH2Cl)Cl(CO)3", "note": "Its own record has doubts.", "ωB97M-V": 61.0, "PW6B95-D3(BJ)": 66.9, "PBE0-D3(BJ)": 60.3, "r²SCAN-D4": 50.2}, {"member": "Ni(PF3)3 + SiH2Cl2 → Ni(SiH2Cl)Cl(PF3)3", "note": "Its own record has doubts.", "ωB97M-V": 11.9, "PW6B95-D3(BJ)": 13.8, "PBE0-D3(BJ)": 5.1, "r²SCAN-D4": -14.2}, {"member": "Pt(CH3)2 + SiH2Cl2 → Pt(SiH2Cl)(CH3)2Cl", "note": "Its own record has doubts.", "ωB97M-V": -81.1, "PW6B95-D3(BJ)": -77.6, "PBE0-D3(BJ)": -88.3, "r²SCAN-D4": -96.7}, {"member": "Pt(CH3)2(CO) + SiH2Cl2 → Pt(SiH2Cl)(CH3)2Cl(CO)", "note": "Its own record has doubts.", "ωB97M-V": -43.3, "PW6B95-D3(BJ)": -34.0, "PBE0-D3(BJ)": -41.1, "r²SCAN-D4": -41.3}, {"member": "Pt(CH3)2(CO)2 + SiH2Cl2 → Pt(SiH2Cl)(CH3)2Cl(CO)2", "note": "Its own record has doubts.", "ωB97M-V": 47.8, "PW6B95-D3(BJ)": 57.6, "PBE0-D3(BJ)": 50.8, "r²SCAN-D4": 52.0}, {"member": "Pt(CH3)2(cod) + SiH2Cl2 → Pt(SiH2Cl)(CH3)2(cod)Cl (cod is 1,5-cyclooctadiene, C8H12)", "note": "Its own record has doubts.", "ωB97M-V": 17.7, "PW6B95-D3(BJ)": 17.7, "PBE0-D3(BJ)": 26.6, "r²SCAN-D4": 29.0}, {"member": "PtCl2(CO) + SiH2Cl2 → Pt(SiH2Cl)Cl3(CO)", "note": "Its own record has doubts.", "ωB97M-V": -26.0, "PW6B95-D3(BJ)": -26.4, "PBE0-D3(BJ)": -28.0, "r²SCAN-D4": -27.8}, {"member": "PtCl2(CO)2 + SiH2Cl2 → Pt(SiH2Cl)Cl3(CO)2", "note": "Its own record has doubts.", "ωB97M-V": 114.0, "PW6B95-D3(BJ)": 123.2, "PBE0-D3(BJ)": 128.1, "r²SCAN-D4": 134.2}, {"member": "Rh(C2H4)(acac) + SiH2Cl2 → Rh(SiH2Cl)(C2H4)(acac)Cl (acac is acetylacetonate, C5H7O2)", "note": "Its own record has doubts.", "ωB97M-V": -117.5, "PW6B95-D3(BJ)": -122.6, "PBE0-D3(BJ)": -125.8, "r²SCAN-D4": -142.3}, {"member": "Rh(C2H4)2(acac) + SiH2Cl2 → Rh(SiH2Cl)(C2H4)2(acac)Cl (acac is acetylacetonate, C5H7O2)", "note": "Its own record has doubts.", "ωB97M-V": 11.3, "PW6B95-D3(BJ)": 14.2, "PBE0-D3(BJ)": 21.9, "r²SCAN-D4": 17.7}, {"member": "Rh(C2H4)Cp + SiH2Cl2 → Rh(SiH2Cl)(C2H4)CpCl (Cp is cyclopentadienyl, C5H5)", "note": "Its own record has doubts.", "ωB97M-V": -125.7, "PW6B95-D3(BJ)": -125.9, "PBE0-D3(BJ)": -132.5, "r²SCAN-D4": -139.4}, {"member": "Rh(CH2CHCH2)(CO) + SiH2Cl2 → Rh(CH2CHCH2)(SiH2Cl)Cl(CO)", "note": "Its own record has doubts.", "ωB97M-V": -104.4, "PW6B95-D3(BJ)": -101.6, "PBE0-D3(BJ)": -107.7, "r²SCAN-D4": -118.0}, {"member": "Rh(CH2CHCH2)(CO)2 + SiH2Cl2 → Rh(CH2CHCH2)(SiH2Cl)Cl(CO)2", "note": "Its own record has doubts.", "ωB97M-V": 9.7, "PW6B95-D3(BJ)": 18.8, "PBE0-D3(BJ)": 12.0, "r²SCAN-D4": 8.2}, {"member": "Rh(EtCp) + SiH2Cl2 → Rh(SiH2Cl)(EtCp)Cl (EtCp is ethylcyclopentadienyl, C7H9) (Rh(EtCp) as a triplet)", "note": "Its own record has doubts.", "ωB97M-V": -166.3, "PW6B95-D3(BJ)": -178.0, "PBE0-D3(BJ)": -187.0, "r²SCAN-D4": -220.7}, {"member": "Rh(EtCp)(CO) + SiH2Cl2 → Rh(SiH2Cl)(EtCp)Cl(CO) (EtCp is ethylcyclopentadienyl, C7H9)", "note": "Its own record has doubts.", "ωB97M-V": -151.6, "PW6B95-D3(BJ)": -149.8, "PBE0-D3(BJ)": -157.4, "r²SCAN-D4": -163.1}, {"member": "Rh(Me-amd)(CO) + SiH2Cl2 → Rh(Me-amd)(SiH2Cl)Cl(CO) (Me-amd is N,N'-dimethylacetamidinate, C4H9N2)", "note": "Its own record has doubts.", "ωB97M-V": -135.4, "PW6B95-D3(BJ)": -135.9, "PBE0-D3(BJ)": -142.5, "r²SCAN-D4": -154.1}, {"member": "Rh(Me-amd)(CO)2 + SiH2Cl2 → Rh(Me-amd)(SiH2Cl)Cl(CO)2 (Me-amd is N,N'-dimethylacetamidinate, C4H9N2)", "note": "Its own record has doubts.", "ωB97M-V": -3.4, "PW6B95-D3(BJ)": 5.5, "PBE0-D3(BJ)": 0.0, "r²SCAN-D4": -4.9}, {"member": "Rh(MeCp) + SiH2Cl2 → Rh(SiH2Cl)(MeCp)Cl (MeCp is methylcyclopentadienyl, C6H7) (Rh(MeCp) as a triplet)", "note": "Its own record has doubts.", "ωB97M-V": -162.5, "PW6B95-D3(BJ)": -173.8, "PBE0-D3(BJ)": -183.2, "r²SCAN-D4": -217.8}, {"member": "Rh(acac) + SiH2Cl2 → Rh(SiH2Cl)(acac)Cl (acac is acetylacetonate, C5H7O2) (Rh(acac) as a triplet)", "note": "Its own record has doubts.", "ωB97M-V": -139.6, "PW6B95-D3(BJ)": -156.0, "PBE0-D3(BJ)": -156.2, "r²SCAN-D4": -202.4}, {"member": "Rh(acac)(CO) + SiH2Cl2 → Rh(SiH2Cl)(acac)Cl(CO) (acac is acetylacetonate, C5H7O2)", "note": "Its own record has doubts.", "ωB97M-V": -115.9, "PW6B95-D3(BJ)": -116.7, "PBE0-D3(BJ)": -123.3, "r²SCAN-D4": -138.0}, {"member": "Rh(acac)(cod) + SiH2Cl2 → Rh(SiH2Cl)(acac)(cod)Cl (acac is acetylacetonate, C5H7O2) (cod is 1,5-cyclooctadiene, C8H12)", "note": "Its own record has doubts.", "ωB97M-V": 25.6, "PW6B95-D3(BJ)": 23.7, "PBE0-D3(BJ)": 28.0, "r²SCAN-D4": 17.1}, {"member": "Rh(hfac)(CO) + SiH2Cl2 → Rh(SiH2Cl)(hfac)Cl(CO) (hfac is hexafluoroacetylacetonate, C5HO2F6)", "note": "Its own record has doubts.", "ωB97M-V": -104.7, "PW6B95-D3(BJ)": -106.2, "PBE0-D3(BJ)": -113.2, "r²SCAN-D4": -130.0}, {"member": "Rh(hfac)(CO)2 + SiH2Cl2 → Rh(SiH2Cl)(hfac)Cl(CO)2 (hfac is hexafluoroacetylacetonate, C5HO2F6)", "note": "Its own record has doubts.", "ωB97M-V": 45.6, "PW6B95-D3(BJ)": 53.1, "PBE0-D3(BJ)": 46.5, "r²SCAN-D4": 33.6}, {"member": "RhCl(CO) + SiH2Cl2 → Rh(SiH2Cl)Cl2(CO) (RhCl(CO) as a triplet)", "note": "Its own record has doubts.", "ωB97M-V": -64.4, "PW6B95-D3(BJ)": -78.2, "PBE0-D3(BJ)": -82.5, "r²SCAN-D4": -117.2}, {"member": "RhCl(CO)2 + SiH2Cl2 → Rh(SiH2Cl)Cl2(CO)2", "note": "Its own record has doubts.", "ωB97M-V": -39.2, "PW6B95-D3(BJ)": -39.0, "PBE0-D3(BJ)": -39.2, "r²SCAN-D4": -44.9}, {"member": "RhCl(PF3) + SiH2Cl2 → Rh(SiH2Cl)Cl2(PF3) (RhCl(PF3) as a triplet)", "note": "Its own record has doubts.", "ωB97M-V": -89.5, "PW6B95-D3(BJ)": -101.0, "PBE0-D3(BJ)": -104.7, "r²SCAN-D4": -139.7}, {"member": "RhCl(PF3)2 + SiH2Cl2 → Rh(SiH2Cl)Cl2(PF3)2", "note": "Its own record has doubts.", "ωB97M-V": -43.4, "PW6B95-D3(BJ)": -48.8, "PBE0-D3(BJ)": -51.7, "r²SCAN-D4": -59.3}, {"member": "RhCp + SiH2Cl2 → Rh(SiH2Cl)CpCl (Cp is cyclopentadienyl, C5H5) (RhCp as a triplet)", "note": "Its own record has doubts.", "ωB97M-V": -145.8, "PW6B95-D3(BJ)": -157.9, "PBE0-D3(BJ)": -166.5, "r²SCAN-D4": -201.6}, {"member": "RhCp(CO) + SiH2Cl2 → Rh(SiH2Cl)CpCl(CO) (Cp is cyclopentadienyl, C5H5)", "note": "Its own record has doubts.", "ωB97M-V": -146.2, "PW6B95-D3(BJ)": -144.1, "PBE0-D3(BJ)": -152.9, "r²SCAN-D4": -160.8}, {"member": "RhH(CO)3 + SiH2Cl2 → RhH(SiH2Cl)Cl(CO)3", "note": "Its own record has doubts.", "ωB97M-V": -0.4, "PW6B95-D3(BJ)": 12.5, "PBE0-D3(BJ)": 6.5, "r²SCAN-D4": 2.8}, {"member": "RhH(PF3)3 + SiH2Cl2 → RhH(SiH2Cl)Cl(PF3)3", "note": "Its own record has doubts.", "ωB97M-V": -19.0, "PW6B95-D3(BJ)": -11.7, "PBE0-D3(BJ)": -23.0, "r²SCAN-D4": -32.5}, {"member": "Ru(C2H5)Cp(CO) + SiH2Cl2 → Ru(SiH2Cl)(C2H5)CpCl(CO) (Cp is cyclopentadienyl, C5H5)", "note": "Its own record has doubts.", "ωB97M-V": -37.3, "PW6B95-D3(BJ)": -40.4, "PBE0-D3(BJ)": -43.4, "r²SCAN-D4": -44.7}, {"member": "Ru(C6H6) + SiH2Cl2 → Ru(SiH2Cl)(C6H6)Cl (C6H6 is benzene, C6H6) (Ru(C6H6) as a triplet)", "note": "Its own record has doubts. ", "ωB97M-V": -189.4, "PW6B95-D3(BJ)": -195.5, "PBE0-D3(BJ)": -199.3, "r²SCAN-D4": -221.7}, {"member": "Ru(CH2CHCH2)2 + SiH2Cl2 → Ru(CH2CHCH2)2(SiH2Cl)Cl", "note": "Its own record has doubts.", "ωB97M-V": -112.2, "PW6B95-D3(BJ)": -116.5, "PBE0-D3(BJ)": -117.7, "r²SCAN-D4": -122.5}, {"member": "Ru(CH2CHCHCH2)(CO)2 + SiH2Cl2 → Ru(CH2CHCHCH2)(SiH2Cl)Cl(CO)2", "note": "Its own record has doubts.", "ωB97M-V": -63.8, "PW6B95-D3(BJ)": -57.2, "PBE0-D3(BJ)": -56.8, "r²SCAN-D4": -54.6}, {"member": "Ru(CH3)Cp(CO) + SiH2Cl2 → Ru(SiH2Cl)(CH3)CpCl(CO) (Cp is cyclopentadienyl, C5H5)", "note": "Its own record has doubts.", "ωB97M-V": -94.5, "PW6B95-D3(BJ)": -97.5, "PBE0-D3(BJ)": -104.1, "r²SCAN-D4": -103.0}, {"member": "Ru(CO)3 + SiH2Cl2 → Ru(SiH2Cl)Cl(CO)3", "note": "Its own record has doubts.", "ωB97M-V": -177.8, "PW6B95-D3(BJ)": -166.1, "PBE0-D3(BJ)": -172.0, "r²SCAN-D4": -172.1}, {"member": "Ru(CO)4 + SiH2Cl2 → Ru(SiH2Cl)Cl(CO)4", "note": "Its own record has doubts.", "ωB97M-V": -108.9, "PW6B95-D3(BJ)": -83.0, "PBE0-D3(BJ)": -89.1, "r²SCAN-D4": -81.7}, {"member": "Ru(Me-amd)2(CO) + SiH2Cl2 → Ru(Me-amd)2(SiH2Cl)Cl(CO) (Me-amd is N,N'-dimethylacetamidinate, C4H9N2)", "note": "Its own record has doubts.", "ωB97M-V": -46.4, "PW6B95-D3(BJ)": -44.5, "PBE0-D3(BJ)": -48.3, "r²SCAN-D4": -57.4}, {"member": "Ru(PhEt) + SiH2Cl2 → Ru(SiH2Cl)(PhEt)Cl (PhEt is ethylbenzene, C8H10) (Ru(PhEt) as a triplet)", "note": "Its own record has doubts. ", "ωB97M-V": -203.3, "PW6B95-D3(BJ)": -210.7, "PBE0-D3(BJ)": -209.3, "r²SCAN-D4": -230.0}, {"member": "Ru(acac)2(CO) + SiH2Cl2 → Ru(SiH2Cl)(acac)2Cl(CO) (acac is acetylacetonate, C5H7O2) (Ru(SiH2Cl)(acac)2Cl(CO) as a triplet)", "note": "Its own record has doubts.", "ωB97M-V": 168.6, "PW6B95-D3(BJ)": 177.3, "PBE0-D3(BJ)": 166.5, "r²SCAN-D4": 151.7}, {"member": "Ru(chd)(CO)2 + SiH2Cl2 → Ru(SiH2Cl)(chd)Cl(CO)2 (chd is 1,3-cyclohexadiene, C6H8)", "note": "Its own record has doubts.", "ωB97M-V": -62.3, "PW6B95-D3(BJ)": -55.9, "PBE0-D3(BJ)": -54.5, "r²SCAN-D4": -53.0}, {"member": "Ru(cod)(CO)2 + SiH2Cl2 → Ru(SiH2Cl)(cod)Cl(CO)2 (cod is 1,5-cyclooctadiene, C8H12)", "note": "Its own record has doubts.", "ωB97M-V": -118.3, "PW6B95-D3(BJ)": -102.6, "PBE0-D3(BJ)": -99.5, "r²SCAN-D4": -88.8}, {"member": "Ru(cymene) + SiH2Cl2 → Ru(SiH2Cl)(cymene)Cl (cymene is p-cymene, C10H14) (Ru(cymene) as a triplet)", "note": "Its own record has doubts. ", "ωB97M-V": -214.2, "PW6B95-D3(BJ)": -220.7, "PBE0-D3(BJ)": -224.6, "r²SCAN-D4": -245.2}, {"member": "Ru(dmbd)(CO)2 + SiH2Cl2 → Ru(SiH2Cl)(dmbd)Cl(CO)2 (dmbd is 2,3-dimethylbutadiene, C6H10)", "note": "Its own record has doubts.", "ωB97M-V": -76.7, "PW6B95-D3(BJ)": -67.7, "PBE0-D3(BJ)": -65.5, "r²SCAN-D4": -63.5}, {"member": "Ru(tmm)(CO)2 + SiH2Cl2 → Ru(SiH2Cl)(tmm)Cl(CO)2 (tmm is trimethylenemethane, C4H6)", "note": "Its own record has doubts.", "ωB97M-V": -34.0, "PW6B95-D3(BJ)": -25.1, "PBE0-D3(BJ)": -32.7, "r²SCAN-D4": -27.7}, {"member": "RuH2(PF3)3 + SiH2Cl2 → RuH2(SiH2Cl)Cl(PF3)3", "note": "Its own record has doubts.", "ωB97M-V": -71.8, "PW6B95-D3(BJ)": -71.7, "PBE0-D3(BJ)": -77.3, "r²SCAN-D4": -73.6}, {"member": "TaHCp2 + SiH2Cl2 → TaH(SiH2Cl)Cp2Cl (Cp is cyclopentadienyl, C5H5) (TaHCp2 as a triplet)", "note": "Its own record has doubts.", "ωB97M-V": -160.4, "PW6B95-D3(BJ)": -182.5, "PBE0-D3(BJ)": -171.8, "r²SCAN-D4": -157.2}, {"member": "W(CO)5 + SiH2Cl2 → W(SiH2Cl)Cl(CO)5", "note": "Its own record has doubts.", "ωB97M-V": -54.2, "PW6B95-D3(BJ)": -32.6, "PBE0-D3(BJ)": -34.2, "r²SCAN-D4": -21.3}, {"member": "WCp2 + SiH2Cl2 → W(SiH2Cl)Cp2Cl (Cp is cyclopentadienyl, C5H5) (WCp2 as a triplet)", "note": "Its own record has doubts.", "ωB97M-V": -179.4, "PW6B95-D3(BJ)": -197.8, "PBE0-D3(BJ)": -187.5, "r²SCAN-D4": -174.5}], "agreement": {"margin": 4.0, "all methods": {"on_each_member's_sign": {"agree": 79, "disagree": 6, "too_close_to_tell": 2}, "on_each_pair's_order": {"agree": 3362, "disagree": 223, "too_close_to_tell": 156}}, "PW6B95-D3(BJ) against ωB97M-V": {"on_each_member's_sign": {"agree": 82, "disagree": 2, "too_close_to_tell": 3}, "on_each_pair's_order": {"agree": 3528, "disagree": 57, "too_close_to_tell": 156}, "mean_difference": 1.54, "mean_absolute_difference_as_percent_of_the_mean_size": 8.4, "mean_absolute_difference_in_changes_between_members_as_percent_of_their_mean_size": 11.4}, "PBE0-D3(BJ) against ωB97M-V": {"on_each_member's_sign": {"agree": 82, "disagree": 0, "too_close_to_tell": 5}, "on_each_pair's_order": {"agree": 3541, "disagree": 56, "too_close_to_tell": 144}, "mean_difference": -2.28, "mean_absolute_difference_as_percent_of_the_mean_size": 7.9, "mean_absolute_difference_in_changes_between_members_as_percent_of_their_mean_size": 10.7}, "r²SCAN-D4 against ωB97M-V": {"on_each_member's_sign": {"agree": 81, "disagree": 3, "too_close_to_tell": 3}, "on_each_pair's_order": {"agree": 3393, "disagree": 197, "too_close_to_tell": 151}, "mean_difference": -7.76, "mean_absolute_difference_as_percent_of_the_mean_size": 16.4, "mean_absolute_difference_in_changes_between_members_as_percent_of_their_mean_size": 22.7}}}, {"quantity": "the enthalpy of the fastest path's highest saddle over the free reactants at 298 K, in kJ/mol", "methods_and_checks": ["Single points in def2-TZVPD in PySCF, on ωB97X-D3(BJ) structures (or in a few cases ωB97X-V's) that the learned potential OrbMol-v2 proposed, with harmonic thermal terms. Each is one reaction of free molecules in the gas, which was listed by rule, and the pair may react faster in another way. Against measurements on small molecules, ωB97M-V missed three of our five marks. Its reaction enthalpies are off by 7 kJ/mol on average (8%) in 27 cases with no transition metal, which passed, and by 20 (24%) in 14 with one, which missed. Its 16 rates of abstraction are off threefold on average, which passed. Its 12 other rates are off twentyfold, and their changes between like cases by 106%, which missed. The worst are its only two of transition metals: Ti(NMe2)4 with NH3 is ten million times too slow, for no known reason, and Fe(CO)4 with H2, which changes spin, 20,000 times too fast. Its 20 activation energies are off by 7 kJ/mol (42%), which missed. In that order CCSD(T), which lacks that Ti case, is off by 6%, 16%, elevenfold, eightfold and 21%. Four more cases have no calculated rate. Nearly all the rates are of silanes and germanes, and none is of Mo, W, Ru, Rh or Ir, nor of an exchange between centres, a silylation, an addition to an oxo or a transfer of O."], "members": [{"member": "Co(CH2CHCH2)(CO)2 + SiH2Cl2 → Co(CH2CHCH2)(SiH2Cl)Cl(CO)2", "note": "Its own record has doubts.", "ωB97M-V": 50.4, "PW6B95-D3(BJ)": 51.5, "PBE0-D3(BJ)": 47.7, "r²SCAN-D4": 34.9}, {"member": "Co(CO)3 + SiH2Cl2 → Co(SiH2Cl)Cl(CO)3", "note": "Its own record has doubts.", "ωB97M-V": 4.0, "PW6B95-D3(BJ)": 3.7, "PBE0-D3(BJ)": -0.8, "r²SCAN-D4": -13.4}, {"member": "CoH(PF3)3 + SiH2Cl2 → CoH(SiH2Cl)Cl(PF3)3", "note": "Its own record has doubts.", "ωB97M-V": -10.8, "PW6B95-D3(BJ)": -11.0, "PBE0-D3(BJ)": -16.9, "r²SCAN-D4": -27.6}, {"member": "CuCp + SiH2Cl2 → Cu(SiH2Cl)CpCl (Cp is cyclopentadienyl, C5H5)", "note": "Its own record has doubts.", "ωB97M-V": -29.2, "PW6B95-D3(BJ)": -46.0, "PBE0-D3(BJ)": -54.3, "r²SCAN-D4": -96.6}, {"member": "Ir(CH2CHCH2)(CO)2 + SiH2Cl2 → Ir(CH2CHCH2)(SiH2Cl)Cl(CO)2", "note": "Its own record has doubts.", "ωB97M-V": 58.0, "PW6B95-D3(BJ)": 60.9, "PBE0-D3(BJ)": 55.0, "r²SCAN-D4": 55.9}, {"member": "Ir(CH2CHCH2)(CO)3 + SiH2Cl2 → Ir(CH2CHCH2)(SiH2Cl)Cl(CO)3", "note": "Its own record has doubts.", "ωB97M-V": 111.9, "PW6B95-D3(BJ)": 110.6, "PBE0-D3(BJ)": 111.7, "r²SCAN-D4": 112.9}, {"member": "Ir(Me-amd)(CO)2 + SiH2Cl2 → Ir(Me-amd)(SiH2Cl)Cl(CO)2 (Me-amd is N,N'-dimethylacetamidinate, C4H9N2)", "note": "Its own record has doubts.", "ωB97M-V": 66.6, "PW6B95-D3(BJ)": 66.6, "PBE0-D3(BJ)": 59.3, "r²SCAN-D4": 57.8}, {"member": "Ir(acac) + SiH2Cl2 → Ir(SiH2Cl)(acac)Cl (acac is acetylacetonate, C5H7O2)", "note": "Its own record has doubts.", "ωB97M-V": -92.7, "PW6B95-D3(BJ)": -92.0, "PBE0-D3(BJ)": -94.8, "r²SCAN-D4": -93.4}, {"member": "Ir(acac)(CO)2 + SiH2Cl2 → Ir(SiH2Cl)(acac)Cl(CO)2 (acac is acetylacetonate, C5H7O2)", "note": "Its own record has doubts.", "ωB97M-V": 75.8, "PW6B95-D3(BJ)": 76.4, "PBE0-D3(BJ)": 73.4, "r²SCAN-D4": 70.0}, {"member": "Ir(acac)(cod) + SiH2Cl2 → Ir(SiH2Cl)(acac)(cod)Cl (acac is acetylacetonate, C5H7O2) (cod is 1,5-cyclooctadiene, C8H12)", "note": "Its own record has doubts.", "ωB97M-V": 34.7, "PW6B95-D3(BJ)": 31.6, "PBE0-D3(BJ)": 30.8, "r²SCAN-D4": 29.2}, {"member": "Ir(hfac)(CO)2 + SiH2Cl2 → Ir(SiH2Cl)(hfac)Cl(CO)2 (hfac is hexafluoroacetylacetonate, C5HO2F6)", "note": "Its own record has doubts.", "ωB97M-V": 84.1, "PW6B95-D3(BJ)": 86.0, "PBE0-D3(BJ)": 81.5, "r²SCAN-D4": 77.5}, {"member": "IrCl(CO)2 + SiH2Cl2 → Ir(SiH2Cl)Cl2(CO)2", "note": "Its own record has doubts.", "ωB97M-V": -37.9, "PW6B95-D3(BJ)": -38.1, "PBE0-D3(BJ)": -40.8, "r²SCAN-D4": -37.5}, {"member": "IrCl(CO)3 + SiH2Cl2 → Ir(SiH2Cl)Cl2(CO)3", "note": "Its own record has doubts.", "ωB97M-V": 100.5, "PW6B95-D3(BJ)": 101.9, "PBE0-D3(BJ)": 94.8, "r²SCAN-D4": 94.2}, {"member": "IrCl3 + SiH2Cl2 → Ir(SiH2Cl)Cl4 (IrCl3 as a triplet) (Ir(SiH2Cl)Cl4 as a triplet)", "note": "Its own record has doubts.", "ωB97M-V": -3.3, "PW6B95-D3(BJ)": -14.8, "PBE0-D3(BJ)": -18.2, "r²SCAN-D4": -24.9}, {"member": "IrH(CO)3 + SiH2Cl2 → IrH(SiH2Cl)Cl(CO)3", "note": "Its own record has doubts.", "ωB97M-V": 50.4, "PW6B95-D3(BJ)": 56.5, "PBE0-D3(BJ)": 47.7, "r²SCAN-D4": 48.4}, {"member": "IrH(PF3)3 + SiH2Cl2 → IrH(SiH2Cl)Cl(PF3)3", "note": "Its own record has doubts.", "ωB97M-V": 12.0, "PW6B95-D3(BJ)": 17.0, "PBE0-D3(BJ)": 6.4, "r²SCAN-D4": 11.0}, {"member": "Mo(C6H6)(CO)2 + SiH2Cl2 → Mo(SiH2Cl)(C6H6)Cl(CO)2 (C6H6 is benzene, C6H6)", "note": "Its own record has doubts.", "ωB97M-V": -50.6, "PW6B95-D3(BJ)": -56.3, "PBE0-D3(BJ)": -58.8, "r²SCAN-D4": -54.9}, {"member": "Mo(CH2CHCH2)Cp(CO) + SiH2Cl2 → Mo(CH2CHCH2)(SiH2Cl)CpCl(CO) (Cp is cyclopentadienyl, C5H5)", "note": "Its own record has doubts.", "ωB97M-V": -26.2, "PW6B95-D3(BJ)": -36.7, "PBE0-D3(BJ)": -33.1, "r²SCAN-D4": -23.9}, {"member": "Mo(CH2CHCHCH2)2 + SiH2Cl2 → Mo(CH2CHCHCH2)2(SiH2Cl)Cl (Mo(CH2CHCHCH2)2 as a triplet)", "note": "Its own record has doubts.", "ωB97M-V": -100.5, "PW6B95-D3(BJ)": -121.8, "PBE0-D3(BJ)": -107.1, "r²SCAN-D4": -109.9}, {"member": "Mo(CO)5 + SiH2Cl2 → Mo(SiH2Cl)Cl(CO)5", "note": "Its own record has doubts.", "ωB97M-V": 8.6, "PW6B95-D3(BJ)": 7.9, "PBE0-D3(BJ)": 10.0, "r²SCAN-D4": 13.3}, {"member": "MoCp(CO)(NO) + SiH2Cl2 → Mo(SiH2Cl)CpCl(CO)(NO) (Cp is cyclopentadienyl, C5H5)", "note": "Its own record has doubts.", "ωB97M-V": -64.7, "PW6B95-D3(BJ)": -67.6, "PBE0-D3(BJ)": -70.1, "r²SCAN-D4": -66.3}, {"member": "MoCp2 + SiH2Cl2 → Mo(SiH2Cl)Cp2Cl (Cp is cyclopentadienyl, C5H5) (MoCp2 as a triplet)", "note": "Its own record has doubts.", "ωB97M-V": -2.1, "PW6B95-D3(BJ)": -18.7, "PBE0-D3(BJ)": -14.2, "r²SCAN-D4": -17.1}, {"member": "MoHCp(CO)2 + SiH2Cl2 → MoH(SiH2Cl)CpCl(CO)2 (Cp is cyclopentadienyl, C5H5)", "note": "Its own record has doubts.", "ωB97M-V": -51.2, "PW6B95-D3(BJ)": -56.0, "PBE0-D3(BJ)": -59.4, "r²SCAN-D4": -53.3}, {"member": "NbCp(CO)3 + SiH2Cl2 → Nb(SiH2Cl)CpCl(CO)3 (Cp is cyclopentadienyl, C5H5)", "note": "Its own record has doubts.", "ωB97M-V": -18.5, "PW6B95-D3(BJ)": -32.3, "PBE0-D3(BJ)": -30.7, "r²SCAN-D4": -25.6}, {"member": "Ni(CO)3 + SiH2Cl2 → Ni(SiH2Cl)Cl(CO)3", "note": "Its own record has doubts.", "ωB97M-V": 103.6, "PW6B95-D3(BJ)": 104.7, "PBE0-D3(BJ)": 97.9, "r²SCAN-D4": 92.5}, {"member": "Pt(CH3)2 + SiH2Cl2 → Pt(SiH2Cl)(CH3)2Cl", "note": "Its own record has doubts.", "ωB97M-V": -51.4, "PW6B95-D3(BJ)": -55.2, "PBE0-D3(BJ)": -61.9, "r²SCAN-D4": -70.5}, {"member": "Pt(CH3)2(CO) + SiH2Cl2 → Pt(SiH2Cl)(CH3)2Cl(CO)", "note": "Its own record has doubts.", "ωB97M-V": -20.7, "PW6B95-D3(BJ)": -22.4, "PBE0-D3(BJ)": -24.9, "r²SCAN-D4": -25.9}, {"member": "Pt(CH3)2(CO)2 + SiH2Cl2 → Pt(SiH2Cl)(CH3)2Cl(CO)2", "note": "Its own record has doubts.", "ωB97M-V": 159.6, "PW6B95-D3(BJ)": 155.9, "PBE0-D3(BJ)": 148.9, "r²SCAN-D4": 145.2}, {"member": "Pt(CH3)2(cod) + SiH2Cl2 → Pt(SiH2Cl)(CH3)2(cod)Cl (cod is 1,5-cyclooctadiene, C8H12)", "note": "Its own record has doubts.", "ωB97M-V": 88.3, "PW6B95-D3(BJ)": 81.0, "PBE0-D3(BJ)": 87.9, "r²SCAN-D4": 91.3}, {"member": "PtCl2(CO) + SiH2Cl2 → Pt(SiH2Cl)Cl3(CO)", "note": "Its own record has doubts.", "ωB97M-V": -26.5, "PW6B95-D3(BJ)": -24.2, "PBE0-D3(BJ)": -25.1, "r²SCAN-D4": -21.2}, {"member": "PtCl2(CO)2 + SiH2Cl2 → Pt(SiH2Cl)Cl3(CO)2", "note": "Its own record has doubts.", "ωB97M-V": 187.4, "PW6B95-D3(BJ)": 182.4, "PBE0-D3(BJ)": 179.4, "r²SCAN-D4": 176.2}, {"member": "Rh(C2H4)(acac) + SiH2Cl2 → Rh(SiH2Cl)(C2H4)(acac)Cl (acac is acetylacetonate, C5H7O2)", "note": "Its own record has doubts.", "ωB97M-V": -81.8, "PW6B95-D3(BJ)": -88.6, "PBE0-D3(BJ)": -91.1, "r²SCAN-D4": -103.2}, {"member": "Rh(C2H4)2(acac) + SiH2Cl2 → Rh(SiH2Cl)(C2H4)2(acac)Cl (acac is acetylacetonate, C5H7O2)", "note": "Its own record has doubts.", "ωB97M-V": 66.7, "PW6B95-D3(BJ)": 62.7, "PBE0-D3(BJ)": 62.1, "r²SCAN-D4": 52.2}, {"member": "Rh(CH2CHCH2)(CO) + SiH2Cl2 → Rh(CH2CHCH2)(SiH2Cl)Cl(CO)", "note": "Its own record has doubts.", "ωB97M-V": -57.2, "PW6B95-D3(BJ)": -58.1, "PBE0-D3(BJ)": -63.0, "r²SCAN-D4": -70.9}, {"member": "Rh(CH2CHCH2)(CO)2 + SiH2Cl2 → Rh(CH2CHCH2)(SiH2Cl)Cl(CO)2", "note": "Its own record has doubts.", "ωB97M-V": 67.0, "PW6B95-D3(BJ)": 66.9, "PBE0-D3(BJ)": 63.5, "r²SCAN-D4": 58.1}, {"member": "Rh(Me-amd)(CO)2 + SiH2Cl2 → Rh(Me-amd)(SiH2Cl)Cl(CO)2 (Me-amd is N,N'-dimethylacetamidinate, C4H9N2)", "note": "Its own record has doubts.", "ωB97M-V": 75.8, "PW6B95-D3(BJ)": 73.1, "PBE0-D3(BJ)": 71.2, "r²SCAN-D4": 63.2}, {"member": "Rh(acac) + SiH2Cl2 → Rh(SiH2Cl)(acac)Cl (acac is acetylacetonate, C5H7O2) (Rh(acac) as a triplet)", "note": "Its own record has doubts.", "ωB97M-V": -135.5, "PW6B95-D3(BJ)": -154.6, "PBE0-D3(BJ)": -153.3, "r²SCAN-D4": -195.6}, {"member": "Rh(acac)(CO) + SiH2Cl2 → Rh(SiH2Cl)(acac)Cl(CO) (acac is acetylacetonate, C5H7O2)", "note": "Its own record has doubts.", "ωB97M-V": -84.2, "PW6B95-D3(BJ)": -89.0, "PBE0-D3(BJ)": -94.5, "r²SCAN-D4": -105.5}, {"member": "Rh(acac)(cod) + SiH2Cl2 → Rh(SiH2Cl)(acac)(cod)Cl (acac is acetylacetonate, C5H7O2) (cod is 1,5-cyclooctadiene, C8H12)", "note": "Its own record has doubts.", "ωB97M-V": 59.7, "PW6B95-D3(BJ)": 56.1, "PBE0-D3(BJ)": 60.2, "r²SCAN-D4": 63.0}, {"member": "Rh(hfac)(CO)2 + SiH2Cl2 → Rh(SiH2Cl)(hfac)Cl(CO)2 (hfac is hexafluoroacetylacetonate, C5HO2F6)", "note": "Its own record has doubts.", "ωB97M-V": 89.7, "PW6B95-D3(BJ)": 89.9, "PBE0-D3(BJ)": 87.0, "r²SCAN-D4": 77.6}, {"member": "RhCl(CO) + SiH2Cl2 → Rh(SiH2Cl)Cl2(CO) (RhCl(CO) as a triplet)", "note": "Its own record has doubts.", "ωB97M-V": -25.7, "PW6B95-D3(BJ)": -33.8, "PBE0-D3(BJ)": -27.2, "r²SCAN-D4": -37.1}, {"member": "RhCl(CO)2 + SiH2Cl2 → Rh(SiH2Cl)Cl2(CO)2", "note": "Its own record has doubts.", "ωB97M-V": -32.2, "PW6B95-D3(BJ)": -35.4, "PBE0-D3(BJ)": -33.2, "r²SCAN-D4": -33.7}, {"member": "RhCl(PF3) + SiH2Cl2 → Rh(SiH2Cl)Cl2(PF3) (RhCl(PF3) as a triplet)", "note": "Its own record has doubts.", "ωB97M-V": -75.1, "PW6B95-D3(BJ)": -90.5, "PBE0-D3(BJ)": -88.3, "r²SCAN-D4": -117.5}, {"member": "RhCl(PF3)2 + SiH2Cl2 → Rh(SiH2Cl)Cl2(PF3)2", "note": "Its own record has doubts.", "ωB97M-V": -37.3, "PW6B95-D3(BJ)": -42.4, "PBE0-D3(BJ)": -42.3, "r²SCAN-D4": -43.6}, {"member": "RhH(CO)3 + SiH2Cl2 → RhH(SiH2Cl)Cl(CO)3", "note": "Its own record has doubts.", "ωB97M-V": 56.6, "PW6B95-D3(BJ)": 60.4, "PBE0-D3(BJ)": 55.6, "r²SCAN-D4": 49.5}, {"member": "RhH(PF3)3 + SiH2Cl2 → RhH(SiH2Cl)Cl(PF3)3", "note": "Its own record has doubts.", "ωB97M-V": 24.1, "PW6B95-D3(BJ)": 22.4, "PBE0-D3(BJ)": 19.9, "r²SCAN-D4": 14.5}, {"member": "Ru(C2H5)Cp(CO) + SiH2Cl2 → Ru(SiH2Cl)(C2H5)CpCl(CO) (Cp is cyclopentadienyl, C5H5)", "note": "Its own record has doubts.", "ωB97M-V": 14.2, "PW6B95-D3(BJ)": 10.5, "PBE0-D3(BJ)": 8.0, "r²SCAN-D4": 6.7}, {"member": "Ru(CH2CHCH2)2 + SiH2Cl2 → Ru(CH2CHCH2)2(SiH2Cl)Cl", "note": "Its own record has doubts.", "ωB97M-V": -50.8, "PW6B95-D3(BJ)": -52.3, "PBE0-D3(BJ)": -57.3, "r²SCAN-D4": -55.5}, {"member": "Ru(CH2CHCHCH2)(CO)2 + SiH2Cl2 → Ru(CH2CHCHCH2)(SiH2Cl)Cl(CO)2", "note": "Its own record has doubts.", "ωB97M-V": -16.4, "PW6B95-D3(BJ)": -15.1, "PBE0-D3(BJ)": -16.9, "r²SCAN-D4": -10.8}, {"member": "Ru(CH3)Cp(CO) + SiH2Cl2 → Ru(SiH2Cl)(CH3)CpCl(CO) (Cp is cyclopentadienyl, C5H5)", "note": "Its own record has doubts.", "ωB97M-V": -44.8, "PW6B95-D3(BJ)": -48.8, "PBE0-D3(BJ)": -54.4, "r²SCAN-D4": -53.2}, {"member": "Ru(CO)4 + SiH2Cl2 → Ru(SiH2Cl)Cl(CO)4", "note": "Its own record has doubts.", "ωB97M-V": -10.9, "PW6B95-D3(BJ)": 2.1, "PBE0-D3(BJ)": -3.6, "r²SCAN-D4": -1.5}, {"member": "Ru(Me-amd)2(CO) + SiH2Cl2 → Ru(Me-amd)2(SiH2Cl)Cl(CO) (Me-amd is N,N'-dimethylacetamidinate, C4H9N2)", "note": "Its own record has doubts.", "ωB97M-V": -11.8, "PW6B95-D3(BJ)": -14.0, "PBE0-D3(BJ)": -14.2, "r²SCAN-D4": -20.7}, {"member": "Ru(chd)(CO)2 + SiH2Cl2 → Ru(SiH2Cl)(chd)Cl(CO)2 (chd is 1,3-cyclohexadiene, C6H8)", "note": "Its own record has doubts.", "ωB97M-V": -19.3, "PW6B95-D3(BJ)": -17.0, "PBE0-D3(BJ)": -19.8, "r²SCAN-D4": -13.8}, {"member": "Ru(cod)(CO)2 + SiH2Cl2 → Ru(SiH2Cl)(cod)Cl(CO)2 (cod is 1,5-cyclooctadiene, C8H12)", "note": "Its own record has doubts.", "ωB97M-V": -21.9, "PW6B95-D3(BJ)": -14.0, "PBE0-D3(BJ)": -12.2, "r²SCAN-D4": 1.4}, {"member": "Ru(dmbd)(CO)2 + SiH2Cl2 → Ru(SiH2Cl)(dmbd)Cl(CO)2 (dmbd is 2,3-dimethylbutadiene, C6H10)", "note": "Its own record has doubts.", "ωB97M-V": -9.6, "PW6B95-D3(BJ)": -9.3, "PBE0-D3(BJ)": -9.2, "r²SCAN-D4": -4.6}, {"member": "Ru(tmm)(CO)2 + SiH2Cl2 → Ru(SiH2Cl)(tmm)Cl(CO)2 (tmm is trimethylenemethane, C4H6)", "note": "Its own record has doubts.", "ωB97M-V": -19.1, "PW6B95-D3(BJ)": -17.2, "PBE0-D3(BJ)": -21.2, "r²SCAN-D4": -15.2}, {"member": "RuH2(PF3)3 + SiH2Cl2 → RuH2(SiH2Cl)Cl(PF3)3", "note": "Its own record has doubts.", "ωB97M-V": -29.0, "PW6B95-D3(BJ)": -29.3, "PBE0-D3(BJ)": -34.0, "r²SCAN-D4": -32.3}, {"member": "W(CO)5 + SiH2Cl2 → W(SiH2Cl)Cl(CO)5", "note": "Its own record has doubts.", "ωB97M-V": -7.9, "PW6B95-D3(BJ)": -7.2, "PBE0-D3(BJ)": -5.1, "r²SCAN-D4": -0.7}, {"member": "WCp2 + SiH2Cl2 → W(SiH2Cl)Cp2Cl (Cp is cyclopentadienyl, C5H5) (WCp2 as a triplet)", "note": "Its own record has doubts.", "ωB97M-V": 5.7, "PW6B95-D3(BJ)": -11.4, "PBE0-D3(BJ)": -6.3, "r²SCAN-D4": -3.6}], "agreement": {"margin": 4.0, "all methods": {"on_each_member's_sign": {"agree": 52, "disagree": 1, "too_close_to_tell": 6}, "on_each_pair's_order": {"agree": 1538, "disagree": 64, "too_close_to_tell": 109}}, "PW6B95-D3(BJ) against ωB97M-V": {"on_each_member's_sign": {"agree": 54, "disagree": 1, "too_close_to_tell": 4}, "on_each_pair's_order": {"agree": 1590, "disagree": 14, "too_close_to_tell": 107}, "mean_difference": -3.07, "mean_absolute_difference_as_percent_of_the_mean_size": 9.6, "mean_absolute_difference_in_changes_between_members_as_percent_of_their_mean_size": 9.7}, "PBE0-D3(BJ) against ωB97M-V": {"on_each_member's_sign": {"agree": 54, "disagree": 1, "too_close_to_tell": 4}, "on_each_pair's_order": {"agree": 1601, "disagree": 12, "too_close_to_tell": 98}, "mean_difference": -5.03, "mean_absolute_difference_as_percent_of_the_mean_size": 11.4, "mean_absolute_difference_in_changes_between_members_as_percent_of_their_mean_size": 8.3}, "r²SCAN-D4 against ωB97M-V": {"on_each_member's_sign": {"agree": 52, "disagree": 0, "too_close_to_tell": 7}, "on_each_pair's_order": {"agree": 1556, "disagree": 52, "too_close_to_tell": 103}, "mean_difference": -8.19, "mean_absolute_difference_as_percent_of_the_mean_size": 21.3, "mean_absolute_difference_in_changes_between_members_as_percent_of_their_mean_size": 19.1}}}]}